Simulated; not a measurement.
{"formula": "MnAu4Al", "space_group": "C2/m", "property": "orbital make-up of the electronic states", "method": {"name": "r²SCAN, with Löwdin's projections of the states", "program": "our DFT code", "known_error": "In our tests on 61 crystals, our DFT code and VASP agreed within 0.05 eV on a centre and 1 point on a share nine times in ten, but another choice of orbitals often changes a share by 10 to 60% of itself, and typically moves a centre by 0.1 eV, or by 0.3 for an early metal's d and 0.7 for a metal's p."}, "notes": ["Our DFT code projects the states on free atoms' orbitals, made orthogonal by Löwdin's method, and our own script averages over energy, so counts and shares are approximate.", "A shell's centre is the mean energy of the middle 80% of its filled states, over all its element's atoms, and its marks are the means around their 10% and 90% points. Its count includes its share of the bonds, so a formally empty shell has one too.", "Energies are from the Fermi level, and states are counted down to −12 eV, or −17 for Al 3p. A shell may have gaps between its marks, so its centre is a mean and needn't be a level. Weight in a distant band can pull a mark far out, and the centre too.", "Densities of states are of both spins, and are converged to about 5%, except beside narrow peaks and in dips. Those at the Fermi level are averaged over about 0.1 eV, so beside a steep edge they take in its tail.", "These states are calculated without spin–orbit coupling, which would split Au 5d.", "The remaining notes are on the crystal's structure and ground state.", "A non-collinear magnetic order, of which none was calculated, may be lower.", "r²SCAN can give a metal moments that are too large, or that the real one lacks, and can choose the wrong order."], "caution": "Some of these results are doubtful; see the notes after them.", "values": {"filled_shells": {"Mn 3d": {"electrons_per_atom": 5.5, "centre_eV": -3.44, "lower_mark_eV": -5.7, "upper_mark_eV": -1.9}, "Au 5d": {"electrons_per_atom": 9.7, "centre_eV": -5.08, "lower_mark_eV": -6.8, "upper_mark_eV": -3.2}, "Al 3p": {"electrons_per_atom": 2.5, "centre_eV": -4.71, "lower_mark_eV": -8.2, "upper_mark_eV": -0.9}}, "states_at_the_fermi_level_per_eV_per_atom": 0.25, "mean_states_per_eV_per_atom_in_ranges_from_the_fermi_level": {"−1.5 to 0 eV": 0.3, "−0.3 to 0 eV": 0.24, "0 to 0.3 eV": 0.27, "0 to 1.5 eV": 0.31}, "shares_at_the_fermi_level_percent": {"Al 3p": 17, "Mn 3d": 14, "Au 5d": 14, "the rest": 55}, "states_at_the_fermi_level_per_eV_per_atom_of_its_element": {"Mn 3d": 0.21, "Au 5d": 0.052, "Al 3p": 0.25}}, "structure": {"cell": {"a": 9.485, "b": 3.372, "c": 6.661, "beta": 110.95}, "sites": [["Mn", "2a", 0, 0, 0], ["Au", "4i", 0.3354, 0, 0.1761], ["Au", "4i", 0.3487, 0, 0.6644], ["Al", "2c", 0, 0, 0.5]], "relaxed_in": "r²SCAN", "starting_structure": "a guess, made by putting other elements into another crystal's structure, and relaxing or resizing it with learned potentials"}, "ground_state": {"method": "r²SCAN", "program": "our DFT code", "energy_above_hull_meV_per_atom": 0, "magnetic_order": "antiferromagnetic"}, "notes_on_the_results": {"notes": ["Within 1.5 eV of the Fermi level the density of states, per eV and atom and averaged over about 0.1 eV, is highest (0.64) at the upper end of that range. Within 1.5 eV of the Fermi level it is lowest (0.23) at −0.15 eV.", "The rest of the states lies in shells that aren't named, such as most elements' outer s, or in no orbital, as between the atoms. At the Fermi level it is so large that the named shells are a poor description. Most metals' empty p shells aren't projected on, so their neighbours' counts and shares take in part of that weight."]}, "run_times": {"this_property": ["Our DFT code, r²SCAN single point with density of states (12 atoms, 11×11×11 k-mesh, 21×21×21 k-mesh for the density of states, spin-polarised): 4.5 min on 16 vCPUs (AMD EPYC)."]}}